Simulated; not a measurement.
{"formula": "In2HfSe3", "space_group": "P2_1/m", "property": "phonon spectrum", "method": {"name": "harmonic phonons by finite displacements in r²SCAN+rVV10", "program": "The DFT code for the forces and phonopy 4.13 for the interpolation, with our own scripts for the force constants and sums", "known_error": "In our tests on crystals that r²SCAN makes metals without moments, the entropy at 298 K was typically 2% from the measured one and at worst 13% too low (13 crystals), the highest optical frequency at Γ, without any longitudinal shift, typically 4% and at worst 14% (14), and the zone's boundary wasn't tested."}, "notes": ["The force constants are from frozen waves at 8 distinct wavevectors, on a superlattice that is at least 7 Å across. The softest waves were calculated again with more k-points.", "The band gap in r²SCAN+rVV10 is too small for Born charges, so the LO–TO splitting is left out near Γ, and the top of each band of modes may be too low. So may the highest frequency, and any gap between the bands may be too wide or not be real.", "The sums over the modes are given whether or not the crystal survives to each temperature, and leave out anharmonicity and thermal expansion.", "The k-points can move a metal's low modes far: in our tests a denser mesh raised one by half in one metal, and made a large imaginary one real in another.", "An instability that the Fermi surface causes between the calculated wavevectors could be missed, as could a weak one to a uniform strain.", "The Debye temperature is that of a Debye spectrum with the same mean frequency, and can lie far from the usual one, which rests on the sound waves.", "The dispersion's lines are in the reciprocal axes of the conventional cell, and run from Γ up to the wave that doubles the primitive cell. A point with * is interpolated, which is least sure for the lowest branches, and can make a real mode imaginary. On a superlattice under 10 Å across, a low mode with * can be off by half or more, as one was in our test of HfVGe. Without the LO–TO splitting, its longitudinal modes may be too low at ζ = 0, and any interpolated point is less sure.", "Wavevectors q are in the reciprocal axes of the conventional cell.", "The values leave out spin–orbit coupling."], "caution": "Some of these results are doubtful; see the notes after them.", "structure": {"cell": {"a": 9.223, "b": 3.823, "c": 9.285, "beta": 100.01}, "sites": [["In", "2e", 0.0029, 0.25, 0.1811], ["In", "2e", 0.7529, 0.25, 0.5551], ["Hf", "2e", 0.4044, 0.25, 0.8272], ["Se", "2e", 0.1468, 0.25, 0.6587], ["Se", "2e", 0.4979, 0.25, 0.3292], ["Se", "2e", 0.679, 0.25, -0.0015]], "relaxed_in": "r²SCAN+rVV10", "starting_structure": "a guess, made by putting other elements into another crystal's structure, and relaxing or resizing it with learned potentials"}, "values": {"has_imaginary_modes": null, "highest_frequency_cm-1": 210, "optical_frequencies_at_gamma_cm-1": [31, 31, 37, 39, 40, 46, 49, 49, 50, 57, 63, 69, 83, 89, 91, 104, 113, 114, 116, 123, 128, 136, 140, 148, 151, 157, 163, 174, 183, 186, 195, 196, 208], "frequencies_at_zone_boundary_cm-1": {"q = (1/2, 0, 0)": [8, 18, 27, 28, 30, 40, 41, 47, 48, 49, 49, 50, 57, 66, 67, 82, 90, 91, 107, 110, 115, 123, 123, 130, 139, 140, 148, 151, 160, 164, 180, 185, 189, 196, 206, 207], "q = (1/2, 0, 1/2)": [15, 25, 25, 28, 32, 35, 39, 44, 49, 50, 51, 53, 56, 63, 73, 76, 87, 97, 107, 112, 113, 120, 122, 123, 137, 146, 147, 152, 160, 164, 175, 183, 184, 199, 205, 210], "q = (1/2, 1/2, 0)": [18, 18, 29, 29, 38, 38, 56, 56, 60, 60, 63, 63, 67, 67, 90, 90, 109, 109, 117, 117, 128, 128, 139, 139, 154, 154, 156, 156, 163, 163, 171, 171, 187, 187, 199, 199], "q = (0, 0, 1/2)": [19, 24, 25, 28, 31, 36, 41, 42, 47, 50, 50, 52, 60, 61, 72, 78, 84, 95, 109, 109, 114, 122, 122, 122, 140, 147, 151, 152, 163, 165, 177, 185, 185, 199, 204, 205], "q = (1/2, 1/2, 1/2)": [22, 22, 35, 35, 39, 39, 56, 56, 59, 59, 65, 65, 70, 70, 85, 85, 110, 110, 121, 121, 128, 128, 141, 141, 152, 152, 156, 156, 164, 164, 172, 172, 189, 189, 197, 197], "q = (0, 1/2, 0)": [23, 23, 31, 31, 38, 38, 54, 54, 62, 62, 63, 63, 68, 68, 87, 87, 110, 110, 118, 118, 128, 128, 138, 138, 154, 154, 156, 156, 164, 164, 175, 175, 187, 187, 198, 198], "q = (0, 1/2, 1/2)": [24, 24, 33, 33, 38, 38, 54, 54, 63, 63, 67, 67, 68, 68, 84, 84, 109, 109, 119, 119, 131, 131, 140, 140, 151, 151, 156, 156, 165, 165, 172, 172, 189, 189, 197, 197]}, "dispersion_cm-1": {"(ζ, 0, 0)": {"ζ = 0": [0, 0, 0, 31, 31, 37, 39, 40, 46, 49, 49, 51, 57, 63, 69, 83, 89, 91, 104, 113, 114, 116, 123, 128, 136, 140, 148, 151, 157, 163, 174, 183, 186, 195, 196, 208], "ζ = 1/4*": [5, 11, 23, 30, 31, 33, 40, 42, 48, 49, 49, 50, 57, 67, 68, 82, 89, 91, 105, 112, 115, 120, 123, 129, 137, 140, 148, 151, 158, 163, 177, 184, 186, 196, 200, 209], "ζ = 1/2": [8, 18, 27, 28, 30, 40, 41, 47, 48, 49, 49, 50, 57, 66, 67, 82, 90, 91, 107, 110, 115, 123, 123, 130, 139, 140, 148, 151, 160, 164, 180, 185, 189, 196, 206, 207]}, "(0, ζ, 0)": {"ζ = 0": [0, 0, 0, 31, 31, 37, 39, 40, 46, 49, 49, 51, 57, 63, 69, 83, 89, 91, 104, 113, 114, 116, 123, 128, 136, 140, 148, 151, 157, 163, 174, 183, 186, 195, 196, 208], "ζ = 1/4*": [22, 23, 28, 30, 41, 43, 44, 54, 55, 56, 61, 61, 68, 77, 80, 86, 95, 97, 119, 121, 127, 129, 132, 133, 138, 143, 153, 154, 163, 167, 174, 176, 181, 187, 191, 195], "ζ = 1/2": [23, 23, 31, 31, 38, 38, 54, 54, 62, 62, 63, 63, 68, 68, 87, 87, 110, 110, 118, 118, 128, 128, 138, 138, 154, 154, 156, 156, 164, 164, 175, 175, 187, 187, 198, 198]}, "(0, 0, ζ)": {"ζ = 0": [0, 0, 0, 31, 31, 37, 39, 40, 46, 49, 49, 51, 57, 63, 69, 83, 89, 91, 104, 113, 114, 116, 123, 128, 136, 140, 148, 151, 157, 163, 174, 183, 186, 195, 196, 208], "ζ = 1/4*": [12, 16, 21, 30, 30, 36, 40, 40, 44, 49, 50, 55, 56, 64, 69, 81, 86, 95, 105, 112, 114, 119, 122, 126, 140, 144, 147, 151, 161, 163, 177, 180, 185, 198, 199, 208], "ζ = 1/2": [19, 24, 25, 28, 31, 36, 41, 42, 47, 50, 50, 52, 60, 61, 72, 78, 84, 95, 109, 109, 114, 122, 122, 122, 140, 147, 151, 152, 163, 165, 177, 185, 185, 199, 204, 205]}}, "density_of_states": {"bin_width_cm-1": 20, "percent_of_modes": [1, 13, 15, 12, 6, 8, 13, 10, 10, 11, 1]}, "mean_frequency_cm-1": 106, "mean_frequency_by_element_cm-1": {"In": 58, "Hf": 103, "Se": 138}, "debye_temperature_of_the_mean_frequency_K": 203, "widest_gap_cm-1": 0, "zero_point_energy_meV_per_atom": 19.7, "vibrational_free_energy_meV_per_atom": {"50 K": 18, "100 K": 9, "200 K": -22, "298 K": -65, "600 K": -241, "1000 K": -534}, "vibrational_entropy_J_per_K_mol_atoms": {"50 K": 10.2, "100 K": 21.8, "200 K": 37.1, "298 K": 46.7, "600 K": 63.8, "1000 K": 76.5}, "isochoric_heat_capacity_J_per_K_mol_atoms": {"50 K": 13.1, "100 K": 20.1, "200 K": 23.5, "298 K": 24.3, "600 K": 24.8, "1000 K": 24.9}, "isochoric_specific_heat_at_298_K_J_per_g_K": 0.226, "mean_on_site_force_constant_N_per_m": {"In": 30, "Hf": 142, "Se": 98}, "rms_displacement_along_one_axis_at_298_K_Å": null, "rms_displacement_along_one_axis_at_0_K_Å": null, "rms_displacement_by_axis_at_298_K_Å": null}, "ground_state": {"method": "r²SCAN+rVV10", "program": "dft", "energy_above_hull_meV_per_atom": 47, "magnetic_order": "none"}, "notes_on_the_results": {"notes": ["With so small a gap the electrons are smeared by 0.15 eV, as a metal's are, which can put some of them across it.", "The zone's boundary is listed only where a wave doubles the cell. The softest mode there has 40% of its kinetic energy on In, 35% on Se and 26% on Hf, and moves the atoms mostly along b.", "The spectrum has no gap wider than 6 cm⁻¹.", "A mode at Γ or on the zone's boundary is too soft, beside the calculation's noise, to be sure of its frequency or that it's real, so the displacements are unsettled and may be far off, and the sums at 50 to 200 K are less sure than the rest.", "It's calculated as a metal, without LO–TO splitting, so if the real crystal has a gap, the top of each band of modes may be too low.", "The remaining notes are on the crystal's structure and ground state.", "The crystal's relaxation moved far from the starting structure.", "In r²SCAN+rVV10, a gap as narrow as this crystal's is often half the real one, or less."]}, "run_times": {"this_property": ["r²SCAN+rVV10 single point, 122 runs: from 21 s (12 atoms, 192 k-points) to 5.0 min (24 atoms, 256 k-points) on 16 vCPUs, summing to 3.7 h.", "phonopy, phonon spectrum and thermal properties from given force constants (12 atoms): 2 s on 4 vCPUs (AMD EPYC).", "phonopy, phonon density of states from given force constants (12 atoms): 2 s on 4 vCPUs (AMD EPYC).", "phonopy, phonon dispersion from given force constants (12 atoms): 2 s on 4 vCPUs (AMD EPYC).", "Together these used 59 vCPU-hours."]}}